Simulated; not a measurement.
{"series": "Reactions of Cu(iPr-amd) in the gas: exchange at Cu–iPr-amd", "what_changes": "the other molecule", "about": "These values are gathered from the members' own records, and the series may have further members that aren't given here. A pair of members is compared in the methods that have both. The methods disagree on it if two put it in opposite orders, each by more than any stated margin, and it's otherwise too close to tell if one is within that margin. Signs are counted likewise. A percentage is null where the mean size is within the margin. Agreement between methods doesn't show that they're right.", "quantities": [{"quantity": "the reaction's enthalpy at 298 K, in kJ/mol", "methods_and_checks": ["Single points in def2-TZVPD in PySCF, on ωB97X-D3(BJ) structures (or in a few cases ωB97X-V's) that the learned potential OrbMol-v2 proposed, with harmonic thermal terms. Each is one reaction of free molecules in the gas, which was listed by rule, and the pair may react faster in another way. Against measurements on small molecules, ωB97M-V missed three of our five marks. Its reaction enthalpies are off by 7 kJ/mol on average (8%) in 27 cases with no transition metal, which passed, and by 20 (24%) in 14 with one, which missed. Its 16 rates of abstraction are off threefold on average, which passed. Its 12 other rates are off twentyfold, and their changes between like cases by 106%, which missed. The worst are its only two of transition metals: Ti(NMe2)4 with NH3 is ten million times too slow, for no known reason, and Fe(CO)4 with H2, which changes spin, 20,000 times too fast. Its 20 activation energies are off by 7 kJ/mol (42%), which missed. In that order CCSD(T), which lacks that Ti case, is off by 6%, 16%, elevenfold, eightfold and 21%. Four more cases have no calculated rate. Nearly all the rates are of silanes and germanes, and none is of Mo, W, Ru, Rh or Ir, nor of an exchange between centres, a silylation, an addition to an oxo or a transfer of O."], "members": [{"member": "Cu(iPr-amd) + (CH3)2NNH2 → Cu(CH3N(CH3)NH) + HiPr-amd (iPr-amd is N,N'-diisopropylacetamidinate, C8H17N2)", "note": "Its own record has doubts.", "ωB97M-V": 51.6, "PW6B95-D3(BJ)": 37.2, "PBE0-D3(BJ)": 36.4, "r²SCAN-D4": 20.6}, {"member": "Cu(iPr-amd) + (CH3)3CNH2 → Cu((CH3)3CNH) + HiPr-amd (iPr-amd is N,N'-diisopropylacetamidinate, C8H17N2)", "note": "Its own record has doubts.", "ωB97M-V": 69.0, "PW6B95-D3(BJ)": 66.5, "PBE0-D3(BJ)": 65.0, "r²SCAN-D4": 58.8}, {"member": "Cu(iPr-amd) + Al(C2H5)3 → Cu(C2H5) + Al(iPr-amd)(C2H5)2 (iPr-amd is N,N'-diisopropylacetamidinate, C8H17N2)", "ωB97M-V": -131.0, "PW6B95-D3(BJ)": -138.0, "PBE0-D3(BJ)": -136.7, "r²SCAN-D4": -143.5}, {"member": "Cu(iPr-amd) + Al(CH3)2Cl → CuCl + Al(iPr-amd)(CH3)2 (iPr-amd is N,N'-diisopropylacetamidinate, C8H17N2)", "note": "Its own record has doubts.", "ωB97M-V": -97.4, "PW6B95-D3(BJ)": -95.8, "PBE0-D3(BJ)": -96.7, "r²SCAN-D4": -86.8}, {"member": "Cu(iPr-amd) + Al(CH3)3 → Cu(CH3) + Al(iPr-amd)(CH3)2 (iPr-amd is N,N'-diisopropylacetamidinate, C8H17N2)", "note": "Its own record has doubts.", "ωB97M-V": -123.4, "PW6B95-D3(BJ)": -128.5, "PBE0-D3(BJ)": -128.5, "r²SCAN-D4": -133.2}, {"member": "Cu(iPr-amd) + Al(N(CH3)2)3 → Cu(N(CH3)2) + Al(N(CH3)2)2(iPr-amd) (iPr-amd is N,N'-diisopropylacetamidinate, C8H17N2)", "note": "Its own record has doubts.", "ωB97M-V": -23.1, "PW6B95-D3(BJ)": -25.2, "PBE0-D3(BJ)": -30.2, "r²SCAN-D4": -35.5}, {"member": "Cu(iPr-amd) + AlCl3 → CuCl + Al(iPr-amd)Cl2 (iPr-amd is N,N'-diisopropylacetamidinate, C8H17N2)", "note": "Its own record has doubts.", "ωB97M-V": -149.7, "PW6B95-D3(BJ)": -148.6, "PBE0-D3(BJ)": -150.3, "r²SCAN-D4": -137.2}, {"member": "Cu(iPr-amd) + AlH(CH3)2 → CuH + Al(iPr-amd)(CH3)2 (iPr-amd is N,N'-diisopropylacetamidinate, C8H17N2)", "note": "Its own record has doubts.", "ωB97M-V": -149.5, "PW6B95-D3(BJ)": -149.1, "PBE0-D3(BJ)": -151.2, "r²SCAN-D4": -151.6}, {"member": "Cu(iPr-amd) + AlH3 → CuH + AlH2(iPr-amd) (iPr-amd is N,N'-diisopropylacetamidinate, C8H17N2)", "note": "Its own record has doubts.", "ωB97M-V": -150.1, "PW6B95-D3(BJ)": -151.8, "PBE0-D3(BJ)": -153.6, "r²SCAN-D4": -154.9}, {"member": "Cu(iPr-amd) + AlI3 → CuI + Al(iPr-amd)I2 (iPr-amd is N,N'-diisopropylacetamidinate, C8H17N2)", "note": "Its own record has doubts.", "ωB97M-V": -203.2, "PW6B95-D3(BJ)": -200.1, "PBE0-D3(BJ)": -200.3, "r²SCAN-D4": -187.2}, {"member": "Cu(iPr-amd) + BCl3 → CuCl + BCl2N(C(CH3)(NCH(CH3)2))(CH(CH3)2) (iPr-amd is N,N'-diisopropylacetamidinate, C8H17N2)", "note": "Its own record has doubts.", "ωB97M-V": -132.8, "PW6B95-D3(BJ)": -129.3, "PBE0-D3(BJ)": -132.7, "r²SCAN-D4": -111.3}, {"member": "Cu(iPr-amd) + BH3 → CuH + BH2N(C(CH3)(NCH(CH3)2))(CH(CH3)2) (iPr-amd is N,N'-diisopropylacetamidinate, C8H17N2)", "note": "Its own record has doubts.", "ωB97M-V": -96.1, "PW6B95-D3(BJ)": -103.5, "PBE0-D3(BJ)": -110.0, "r²SCAN-D4": -101.2}, {"member": "Cu(iPr-amd) + CH3CH(CH3)OH → Cu(CH3CH(CH3)O) + HiPr-amd (iPr-amd is N,N'-diisopropylacetamidinate, C8H17N2)", "note": "Its own record has doubts.", "ωB97M-V": 50.1, "PW6B95-D3(BJ)": 49.5, "PBE0-D3(BJ)": 49.7, "r²SCAN-D4": 43.4}, {"member": "Cu(iPr-amd) + CH3OH → Cu(CH3O) + HiPr-amd (iPr-amd is N,N'-diisopropylacetamidinate, C8H17N2)", "note": "Its own record has doubts.", "ωB97M-V": 59.5, "PW6B95-D3(BJ)": 61.0, "PBE0-D3(BJ)": 60.1, "r²SCAN-D4": 55.1}, {"member": "Cu(iPr-amd) + H2O2 → Cu(OOH) + HiPr-amd (iPr-amd is N,N'-diisopropylacetamidinate, C8H17N2)", "note": "Its own record has doubts.", "ωB97M-V": 44.7, "PW6B95-D3(BJ)": 45.6, "PBE0-D3(BJ)": 46.3, "r²SCAN-D4": 37.0}, {"member": "Cu(iPr-amd) + HCOOH → Cu(HCOO) + HiPr-amd (iPr-amd is N,N'-diisopropylacetamidinate, C8H17N2)", "note": "Its own record has doubts.", "ωB97M-V": -30.0, "PW6B95-D3(BJ)": -27.5, "PBE0-D3(BJ)": -22.8, "r²SCAN-D4": -17.9}, {"member": "Cu(iPr-amd) + HCl → CuCl + HiPr-amd (iPr-amd is N,N'-diisopropylacetamidinate, C8H17N2)", "note": "Its own record has doubts.", "ωB97M-V": -71.7, "PW6B95-D3(BJ)": -69.4, "PBE0-D3(BJ)": -70.5, "r²SCAN-D4": -60.1}, {"member": "Cu(iPr-amd) + HI → CuI + HiPr-amd (iPr-amd is N,N'-diisopropylacetamidinate, C8H17N2)", "note": "Its own record has doubts.", "ωB97M-V": -112.7, "PW6B95-D3(BJ)": -114.7, "PBE0-D3(BJ)": -116.2, "r²SCAN-D4": -101.6}, {"member": "Cu(iPr-amd) + HN(CH3)2 → Cu(N(CH3)2) + HiPr-amd (iPr-amd is N,N'-diisopropylacetamidinate, C8H17N2)", "note": "Its own record has doubts.", "ωB97M-V": 80.2, "PW6B95-D3(BJ)": 78.8, "PBE0-D3(BJ)": 75.6, "r²SCAN-D4": 68.4}, {"member": "Cu(iPr-amd) + N2H4 → Cu(NH2NH) + HiPr-amd (iPr-amd is N,N'-diisopropylacetamidinate, C8H17N2)", "note": "Its own record has doubts.", "ωB97M-V": 76.4, "PW6B95-D3(BJ)": 71.2, "PBE0-D3(BJ)": 68.2, "r²SCAN-D4": 55.8}, {"member": "Cu(iPr-amd) + Si2Cl6 → Cu(SiCl3) + SiCl3N(C(CH3)(NCH(CH3)2))(CH(CH3)2) (iPr-amd is N,N'-diisopropylacetamidinate, C8H17N2)", "note": "Its own record has doubts.", "ωB97M-V": -107.0, "PW6B95-D3(BJ)": -106.2, "PBE0-D3(BJ)": -100.8, "r²SCAN-D4": -94.2}, {"member": "Cu(iPr-amd) + Si2H6 → Cu(SiH3) + SiH3N(C(CH3)(NCH(CH3)2))(CH(CH3)2) (iPr-amd is N,N'-diisopropylacetamidinate, C8H17N2)", "note": "Its own record has doubts.", "ωB97M-V": -54.7, "PW6B95-D3(BJ)": -54.5, "PBE0-D3(BJ)": -50.0, "r²SCAN-D4": -48.1}, {"member": "Cu(iPr-amd) + Si2H6 → CuH + CH3CH(CH3)NC(CH3)N(CH(CH3)2)SiH2SiH3 (iPr-amd is N,N'-diisopropylacetamidinate, C8H17N2)", "note": "Its own record has doubts.", "ωB97M-V": -4.9, "PW6B95-D3(BJ)": -3.1, "PBE0-D3(BJ)": -3.7, "r²SCAN-D4": 4.3}, {"member": "Cu(iPr-amd) + SiCl4 → CuCl + SiCl3N(C(CH3)(NCH(CH3)2))(CH(CH3)2) (iPr-amd is N,N'-diisopropylacetamidinate, C8H17N2)", "note": "Its own record has doubts.", "ωB97M-V": -64.5, "PW6B95-D3(BJ)": -64.8, "PBE0-D3(BJ)": -63.7, "r²SCAN-D4": -44.5}, {"member": "Cu(iPr-amd) + SiH(CH3)3 → CuH + Si(CH3)3(N(C(CH3)(NCH(CH3)2))(CH(CH3)2)) (iPr-amd is N,N'-diisopropylacetamidinate, C8H17N2)", "ωB97M-V": 9.4, "PW6B95-D3(BJ)": 16.2, "PBE0-D3(BJ)": 15.3, "r²SCAN-D4": 20.9}, {"member": "Cu(iPr-amd) + SiH2Cl2 → Cu(SiHCl2) + HiPr-amd (iPr-amd is N,N'-diisopropylacetamidinate, C8H17N2)", "note": "Its own record has doubts.", "ωB97M-V": -11.3, "PW6B95-D3(BJ)": -16.7, "PBE0-D3(BJ)": -22.0, "r²SCAN-D4": -15.3}, {"member": "Cu(iPr-amd) + SiH2Cl2 → CuCl + SiH2ClN(C(CH3)(NCH(CH3)2))(CH(CH3)2) (iPr-amd is N,N'-diisopropylacetamidinate, C8H17N2)", "note": "Its own record has doubts.", "ωB97M-V": -51.5, "PW6B95-D3(BJ)": -51.9, "PBE0-D3(BJ)": -52.5, "r²SCAN-D4": -35.8}, {"member": "Cu(iPr-amd) + SiH2Cl2 → CuH + SiHCl2N(C(CH3)(NCH(CH3)2))(CH(CH3)2) (iPr-amd is N,N'-diisopropylacetamidinate, C8H17N2)", "note": "Its own record has doubts.", "ωB97M-V": -33.3, "PW6B95-D3(BJ)": -33.2, "PBE0-D3(BJ)": -34.9, "r²SCAN-D4": -25.3}, {"member": "Cu(iPr-amd) + SiH2I2 → CuI + SiH2IN(C(CH3)(NCH(CH3)2))(CH(CH3)2) (iPr-amd is N,N'-diisopropylacetamidinate, C8H17N2)", "note": "Its own record has doubts.", "ωB97M-V": -110.4, "PW6B95-D3(BJ)": -111.1, "PBE0-D3(BJ)": -110.5, "r²SCAN-D4": -93.7}, {"member": "Cu(iPr-amd) + SiH3N(CH3)2 → Cu(N(CH3)2) + SiH3N(C(CH3)(NCH(CH3)2))(CH(CH3)2) (iPr-amd is N,N'-diisopropylacetamidinate, C8H17N2)", "note": "Its own record has doubts.", "ωB97M-V": 84.8, "PW6B95-D3(BJ)": 81.1, "PBE0-D3(BJ)": 78.9, "r²SCAN-D4": 74.6}, {"member": "Cu(iPr-amd) + SiH4 → Cu(SiH3) + HiPr-amd (iPr-amd is N,N'-diisopropylacetamidinate, C8H17N2)", "note": "Its own record has doubts.", "ωB97M-V": -6.0, "PW6B95-D3(BJ)": -12.0, "PBE0-D3(BJ)": -17.6, "r²SCAN-D4": -11.1}, {"member": "Cu(iPr-amd) + SiHCl3 → Cu(SiCl3) + HiPr-amd (iPr-amd is N,N'-diisopropylacetamidinate, C8H17N2)", "note": "Its own record has doubts.", "ωB97M-V": -19.1, "PW6B95-D3(BJ)": -23.8, "PBE0-D3(BJ)": -28.6, "r²SCAN-D4": -20.4}, {"member": "Cu(iPr-amd) + TiCl4 → CuCl + Ti(iPr-amd)Cl3 (iPr-amd is N,N'-diisopropylacetamidinate, C8H17N2)", "note": "Its own record has doubts.", "ωB97M-V": -81.1, "PW6B95-D3(BJ)": -77.2, "PBE0-D3(BJ)": -77.7, "r²SCAN-D4": -56.9}, {"member": "Cu(iPr-amd) + Zn(C2H5)2 → Cu(C2H5) + Zn(iPr-amd)(C2H5) (iPr-amd is N,N'-diisopropylacetamidinate, C8H17N2)", "note": "Its own record has doubts.", "ωB97M-V": -28.7, "PW6B95-D3(BJ)": -34.6, "PBE0-D3(BJ)": -35.1, "r²SCAN-D4": -42.6}], "agreement": {"margin": 4.0, "all methods": {"on_each_member's_sign": {"agree": 33, "disagree": 1}, "on_each_pair's_order": {"agree": 524, "disagree": 10, "too_close_to_tell": 27}}, "PW6B95-D3(BJ) against ωB97M-V": {"on_each_member's_sign": {"agree": 33, "disagree": 0, "too_close_to_tell": 1}, "on_each_pair's_order": {"agree": 539, "disagree": 1, "too_close_to_tell": 21}, "mean_difference": -1.35, "mean_absolute_difference_as_percent_of_the_mean_size": 4.2, "mean_absolute_difference_in_changes_between_members_as_percent_of_their_mean_size": 5.0}, "PBE0-D3(BJ) against ωB97M-V": {"on_each_member's_sign": {"agree": 33, "disagree": 0, "too_close_to_tell": 1}, "on_each_pair's_order": {"agree": 537, "disagree": 4, "too_close_to_tell": 20}, "mean_difference": -2.46, "mean_absolute_difference_as_percent_of_the_mean_size": 6.1, "mean_absolute_difference_in_changes_between_members_as_percent_of_their_mean_size": 7.0}, "r²SCAN-D4 against ωB97M-V": {"on_each_member's_sign": {"agree": 33, "disagree": 1}, "on_each_pair's_order": {"agree": 526, "disagree": 9, "too_close_to_tell": 26}, "mean_difference": 1.37, "mean_absolute_difference_as_percent_of_the_mean_size": 15.3, "mean_absolute_difference_in_changes_between_members_as_percent_of_their_mean_size": 16.6}}}, {"quantity": "the enthalpy of the fastest path's highest saddle over the free reactants at 298 K, in kJ/mol", "methods_and_checks": ["Single points in def2-TZVPD in PySCF, on ωB97X-D3(BJ) structures (or in a few cases ωB97X-V's) that the learned potential OrbMol-v2 proposed, with harmonic thermal terms. Each is one reaction of free molecules in the gas, which was listed by rule, and the pair may react faster in another way. Against measurements on small molecules, ωB97M-V missed three of our five marks. Its reaction enthalpies are off by 7 kJ/mol on average (8%) in 27 cases with no transition metal, which passed, and by 20 (24%) in 14 with one, which missed. Its 16 rates of abstraction are off threefold on average, which passed. Its 12 other rates are off twentyfold, and their changes between like cases by 106%, which missed. The worst are its only two of transition metals: Ti(NMe2)4 with NH3 is ten million times too slow, for no known reason, and Fe(CO)4 with H2, which changes spin, 20,000 times too fast. Its 20 activation energies are off by 7 kJ/mol (42%), which missed. In that order CCSD(T), which lacks that Ti case, is off by 6%, 16%, elevenfold, eightfold and 21%. Four more cases have no calculated rate. Nearly all the rates are of silanes and germanes, and none is of Mo, W, Ru, Rh or Ir, nor of an exchange between centres, a silylation, an addition to an oxo or a transfer of O."], "members": [{"member": "Cu(iPr-amd) + (CH3)2NNH2 → Cu(CH3N(CH3)NH) + HiPr-amd (iPr-amd is N,N'-diisopropylacetamidinate, C8H17N2)", "note": "Its own record has doubts.", "ωB97M-V": -81.4, "PW6B95-D3(BJ)": -78.0, "PBE0-D3(BJ)": -95.3, "r²SCAN-D4": -114.7}, {"member": "Cu(iPr-amd) + (CH3)3CNH2 → Cu((CH3)3CNH) + HiPr-amd (iPr-amd is N,N'-diisopropylacetamidinate, C8H17N2)", "note": "Its own record has doubts.", "ωB97M-V": -82.0, "PW6B95-D3(BJ)": -77.6, "PBE0-D3(BJ)": -95.5, "r²SCAN-D4": -110.4}, {"member": "Cu(iPr-amd) + Al(CH3)2Cl → CuCl + Al(iPr-amd)(CH3)2 (iPr-amd is N,N'-diisopropylacetamidinate, C8H17N2)", "note": "Its own record has doubts.", "ωB97M-V": -207.9, "PW6B95-D3(BJ)": -211.9, "PBE0-D3(BJ)": -215.5, "r²SCAN-D4": -236.0}, {"member": "Cu(iPr-amd) + Al(CH3)3 → Cu(CH3) + Al(iPr-amd)(CH3)2 (iPr-amd is N,N'-diisopropylacetamidinate, C8H17N2)", "note": "Its own record has doubts.", "ωB97M-V": -130.5, "PW6B95-D3(BJ)": -135.7, "PBE0-D3(BJ)": -133.2, "r²SCAN-D4": -144.8}, {"member": "Cu(iPr-amd) + AlCl3 → CuCl + Al(iPr-amd)Cl2 (iPr-amd is N,N'-diisopropylacetamidinate, C8H17N2)", "note": "Its own record has doubts.", "ωB97M-V": -233.8, "PW6B95-D3(BJ)": -242.6, "PBE0-D3(BJ)": -237.8, "r²SCAN-D4": -235.5}, {"member": "Cu(iPr-amd) + AlH(CH3)2 → CuH + Al(iPr-amd)(CH3)2 (iPr-amd is N,N'-diisopropylacetamidinate, C8H17N2)", "note": "Its own record has doubts.", "ωB97M-V": -225.8, "PW6B95-D3(BJ)": -228.4, "PBE0-D3(BJ)": -232.5, "r²SCAN-D4": -259.0}, {"member": "Cu(iPr-amd) + BH3 → CuH + BH2N(C(CH3)(NCH(CH3)2))(CH(CH3)2) (iPr-amd is N,N'-diisopropylacetamidinate, C8H17N2)", "note": "Its own record has doubts.", "ωB97M-V": -216.0, "PW6B95-D3(BJ)": -220.5, "PBE0-D3(BJ)": -233.2, "r²SCAN-D4": -257.3}, {"member": "Cu(iPr-amd) + CH3OH → Cu(CH3O) + HiPr-amd (iPr-amd is N,N'-diisopropylacetamidinate, C8H17N2)", "note": "Its own record has doubts.", "ωB97M-V": -93.1, "PW6B95-D3(BJ)": -86.9, "PBE0-D3(BJ)": -99.8, "r²SCAN-D4": -114.2}, {"member": "Cu(iPr-amd) + HN(CH3)2 → Cu(N(CH3)2) + HiPr-amd (iPr-amd is N,N'-diisopropylacetamidinate, C8H17N2)", "note": "Its own record has doubts.", "ωB97M-V": -80.5, "PW6B95-D3(BJ)": -75.2, "PBE0-D3(BJ)": -94.4, "r²SCAN-D4": -110.7}, {"member": "Cu(iPr-amd) + N2H4 → Cu(NH2NH) + HiPr-amd (iPr-amd is N,N'-diisopropylacetamidinate, C8H17N2)", "note": "Its own record has doubts.", "ωB97M-V": -72.7, "PW6B95-D3(BJ)": -67.3, "PBE0-D3(BJ)": -85.7, "r²SCAN-D4": -102.9}, {"member": "Cu(iPr-amd) + Si2Cl6 → Cu(SiCl3) + SiCl3N(C(CH3)(NCH(CH3)2))(CH(CH3)2) (iPr-amd is N,N'-diisopropylacetamidinate, C8H17N2)", "note": "Its own record has doubts.", "ωB97M-V": -134.4, "PW6B95-D3(BJ)": -135.3, "PBE0-D3(BJ)": -125.7, "r²SCAN-D4": -125.4}, {"member": "Cu(iPr-amd) + Si2H6 → Cu(SiH3) + SiH3N(C(CH3)(NCH(CH3)2))(CH(CH3)2) (iPr-amd is N,N'-diisopropylacetamidinate, C8H17N2)", "note": "Its own record has doubts.", "ωB97M-V": -40.6, "PW6B95-D3(BJ)": -46.9, "PBE0-D3(BJ)": -51.9, "r²SCAN-D4": -78.3}, {"member": "Cu(iPr-amd) + SiCl4 → CuCl + SiCl3N(C(CH3)(NCH(CH3)2))(CH(CH3)2) (iPr-amd is N,N'-diisopropylacetamidinate, C8H17N2)", "note": "Its own record has doubts.", "ωB97M-V": -5.1, "PW6B95-D3(BJ)": -9.0, "PBE0-D3(BJ)": -4.5, "r²SCAN-D4": -10.8}, {"member": "Cu(iPr-amd) + SiH(CH3)3 → CuH + Si(CH3)3(N(C(CH3)(NCH(CH3)2))(CH(CH3)2)) (iPr-amd is N,N'-diisopropylacetamidinate, C8H17N2)", "ωB97M-V": 7.6, "PW6B95-D3(BJ)": 5.5, "PBE0-D3(BJ)": -0.3, "r²SCAN-D4": -19.5}, {"member": "Cu(iPr-amd) + SiH2Cl2 → Cu(SiHCl2) + HiPr-amd (iPr-amd is N,N'-diisopropylacetamidinate, C8H17N2)", "note": "Its own record has doubts.", "ωB97M-V": -22.0, "PW6B95-D3(BJ)": -31.9, "PBE0-D3(BJ)": -48.1, "r²SCAN-D4": -62.7}, {"member": "Cu(iPr-amd) + SiH2Cl2 → CuCl + SiH2ClN(C(CH3)(NCH(CH3)2))(CH(CH3)2) (iPr-amd is N,N'-diisopropylacetamidinate, C8H17N2)", "note": "Its own record has doubts.", "ωB97M-V": -42.8, "PW6B95-D3(BJ)": -46.9, "PBE0-D3(BJ)": -52.7, "r²SCAN-D4": -67.8}, {"member": "Cu(iPr-amd) + SiH2Cl2 → CuH + SiHCl2N(C(CH3)(NCH(CH3)2))(CH(CH3)2) (iPr-amd is N,N'-diisopropylacetamidinate, C8H17N2)", "note": "Its own record has doubts.", "ωB97M-V": -5.8, "PW6B95-D3(BJ)": -10.0, "PBE0-D3(BJ)": -17.9, "r²SCAN-D4": -39.5}, {"member": "Cu(iPr-amd) + SiH3N(CH3)2 → Cu(N(CH3)2) + SiH3N(C(CH3)(NCH(CH3)2))(CH(CH3)2) (iPr-amd is N,N'-diisopropylacetamidinate, C8H17N2)", "note": "Its own record has doubts.", "ωB97M-V": -66.1, "PW6B95-D3(BJ)": -67.6, "PBE0-D3(BJ)": -74.7, "r²SCAN-D4": -92.3}, {"member": "Cu(iPr-amd) + SiH4 → Cu(SiH3) + HiPr-amd (iPr-amd is N,N'-diisopropylacetamidinate, C8H17N2)", "note": "Its own record has doubts.", "ωB97M-V": -1.4, "PW6B95-D3(BJ)": -8.8, "PBE0-D3(BJ)": -30.4, "r²SCAN-D4": -47.4}, {"member": "Cu(iPr-amd) + SiHCl3 → Cu(SiCl3) + HiPr-amd (iPr-amd is N,N'-diisopropylacetamidinate, C8H17N2)", "note": "Its own record has doubts.", "ωB97M-V": -31.4, "PW6B95-D3(BJ)": -42.3, "PBE0-D3(BJ)": -57.4, "r²SCAN-D4": -71.3}], "agreement": {"margin": 4.0, "all methods": {"on_each_member's_sign": {"agree": 18, "disagree": 1, "too_close_to_tell": 1}, "on_each_pair's_order": {"agree": 170, "disagree": 6, "too_close_to_tell": 14}}, "PW6B95-D3(BJ) against ωB97M-V": {"on_each_member's_sign": {"agree": 19, "disagree": 0, "too_close_to_tell": 1}, "on_each_pair's_order": {"agree": 181, "disagree": 0, "too_close_to_tell": 9}, "mean_difference": -2.58, "mean_absolute_difference_as_percent_of_the_mean_size": 5.7, "mean_absolute_difference_in_changes_between_members_as_percent_of_their_mean_size": 6.7}, "PBE0-D3(BJ) against ωB97M-V": {"on_each_member's_sign": {"agree": 18, "disagree": 0, "too_close_to_tell": 2}, "on_each_pair's_order": {"agree": 178, "disagree": 3, "too_close_to_tell": 9}, "mean_difference": -11.0, "mean_absolute_difference_as_percent_of_the_mean_size": 13.4, "mean_absolute_difference_in_changes_between_members_as_percent_of_their_mean_size": 11.3}, "r²SCAN-D4 against ωB97M-V": {"on_each_member's_sign": {"agree": 18, "disagree": 1, "too_close_to_tell": 1}, "on_each_pair's_order": {"agree": 173, "disagree": 4, "too_close_to_tell": 13}, "mean_difference": -26.7, "mean_absolute_difference_as_percent_of_the_mean_size": 31.0, "mean_absolute_difference_in_changes_between_members_as_percent_of_their_mean_size": 17.3}}}]}